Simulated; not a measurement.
{"formula": "BaEuAl4O8", "space_group": "Imm2", "property": "magnetic ground state among collinear orders", "method": {"name": "r²SCAN", "program": "dft", "known_error": "On compounds whose moments are Eu's in our tests, it told rightly whether a magnet has a net moment or is an antiferromagnet in 40 of 65, gave a net moment to 25 of the 51 antiferromagnets, and gave moments to all 6 that have no magnetic order. Its competing phases and elements may have used any of our builds. Put on one zero, their energies agreed within 0.13 meV per atom in nine of ten, but about one magnetic run in fifty ended in another state."}, "notes": ["The moments are spins alone, and a site's is that within a sphere whose radius is about 0.4 of its atom's shortest bond.", "r²SCAN can make the volume of a compound of divalent Eu 5% too small.", "r²SCAN puts europium's filled 4f states too high, so the real gap may be much wider than r²SCAN's."], "caution": "Some of these results are doubtful; see the notes after them.", "structure": {"cell": {"a": 8.332, "b": 9.11, "c": 5.08}, "sites": [["Ba", "2a", 0, 0, 0], ["Eu", "2b", 0, 0.5, 0.4479], ["Al", "8e", 0.2032, 0.3332, 0.9665], ["O", "4c", 0.2122, 0, 0.5741], ["O", "4d", 0, 0.3292, 0.0529], ["O", "8e", 0.2165, 0.3228, 0.6211]], "relaxed_in": "r²SCAN", "starting_structure": "a guess, made by putting other elements into another crystal's structure, and relaxing or resizing it with learned potentials"}, "values": {"magnetic_order": "ferromagnetic", "kind_of_order_is_decided_in_this_method": false, "net_moment_μB_per_formula_unit": 7.0, "magnetisation_T": 0.42, "site_moments_μB": {"Eu": 6.77}, "list_of_orders": [{"order": "parallel spins", "energy_meV_per_magnetic_atom": 0}, {"order": "spins opposed in none of the Eu–Eu pairs at 5.08 Å and half at 6.67 Å", "energy_meV_per_magnetic_atom": 0.1}, {"order": "spins opposed in none of the Eu–Eu pairs at 5.08 Å and all at 6.67 Å", "energy_meV_per_magnetic_atom": 0.3}, {"order": "spins opposed in all of the Eu–Eu pairs at 5.08 Å and half at 6.67 Å", "energy_meV_per_magnetic_atom": 0.6}]}, "ground_state": {"method": "r²SCAN", "program": "dft", "energy_above_hull_meV_per_atom": 0}, "notes_on_the_results": {"notes": ["By their coarse meshes of k-points, the list's energies can be several meV off.", "The lowest orders that were compared lie within 1 meV per magnetic atom of each other, so in this method the crystal would order only below about 10 K, if at all, unless other pairs of spins couple more strongly.", "The magnetic order is undecided, since the lowest states are too close to rank with confidence. One of them has opposed spins and no net moment, and the values are for another.", "This is the lowest state found from four collinear starts. The list's distances and energies, per Eu, are from rougher runs with fewer k-points, on the structure relaxed from parallel spins. With the full k-points, and relaxed only where that promised a gain, the best other state lies 0.1 meV per Eu higher."]}}